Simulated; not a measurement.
{"property": "local vibrational modes of a defect", "host": "fluorite CaF₂", "formula": "CaF2", "defect": "O on a site of F paired with O on a site of F", "symbol": "O_F–O_F", "charge": "+2", "space_group_of_the_host": "Fm-3m", "series": ["Local modes of O on a site of F paired with another defect, in fluorite CaF₂", "Local modes of O_F–O_F in fluorite CaF₂, by charge", "Local modes of O_F–O_F(+2) across hosts"], "method": "Every value is calculated by DFT, and not measured, in the plane-wave PAW program VASP 6.6.1, and is in the meta-GGA r²SCAN unless it's under another method's name. The cell has 72 sites, on the lattice of r²SCAN in our DFT code, with one mean-value k-point, a cutoff of 500 eV and the PAW files Ca_sv_GW, F_GW_new and O_GW_new. Its charge has a uniform background, and its forces no correction for that. Each run began with a rough one in PBEsol, from neutral atoms, whose mismatch in charge can set off a BRMIX warning there. The form and spin that it starts from were the lowest at this charge in HSE06, in a search of many sites, shapes and spins in our DFT code, on an earlier build, in which this charge is stable for some Fermi levels. That leaves out states whose carrier spreads into the host's bands. Such a search misses a lower form in about 4% of cases. r²SCAN relaxed that start, and moved each light atom (O#2 and O#1) by ±0.02 Å along three axes. The other force constants began as the perfect supercell's in r²SCAN, with guessed springs for new bonds. Those that a local mode needs were then calculated, by further moves along it, until at least 95% of it lay along calculated moves. That analysis is by our own code. To compare methods, the screened hybrid HSE06 and the GGAs PBEsol and RPBE were each set to relax the defect in that cell, and to move it there along the highest of those modes, up to three (only the highest of a degenerate set), allowing for a small change in their shape. All keep that one lattice. Each method's own would change its values. There is no dispersion term, spin–orbit coupling, temperature or zero-point expansion of the lattice.", "lab_check": "For modes of heavier atoms, r²SCAN passed a check against 45 measured lines in semiconductors, with none in an oxide. It found no mode for one. Its harmonic values of the rest were 2.0% off on average and 9% at worst, and its changes between defects in one host were 8% off, with the right sign in 269 of the 270 that were over 3%. HSE06 was about 2% off, and PBEsol and RPBE 3 to 4% too low. Over both H and heavier atoms, 45 isotope shifts were 4.6% off. Most of the measured lines were read in abstracts, reviews and tables, and no mode in a gap of the host's bands was among them.", "known_error": "In 95 defects in oxides, nitrides and other crystals with wide gaps, a cell of about twice this size changed local modes by 0.5% on average and 2.6% at most, but for one that relaxed otherwise. A 2×2×2 k-mesh changed those of about 120 defects by 0.2% on average and 3% at most. Harder PAW files at 950 eV changed 115 defects' modes by 0.5% on average and 7% at most. Moving every atom changed three defects' by at most 0.2%. A mode near a band's edge can count as local in one cell and not in another, and one can be missed if it's weakly localised, above all in a gap, or if it lies mostly on a displaced neighbour. Under 1,000 cm⁻¹ HSE06's values, which come from its forces, are now and then rough. ", "definitions": "A local mode here lies outside the perfect crystal's phonon bands (over 1% above their top, or in a gap and 2.5% clear of them), and has at least 30% of its kinetic energy on the light atoms and their neighbours. The defect's other atoms may have modes of their own, which are given apart, and only where they were calculated and lie over 2% above the bands. The point group is that of the atoms within about 3 Å of the defect, to 0.05 Å. Modes that it makes degenerate are given as one, at their mean, since the cell's shape and its k-points can split them, and can lower the point group too. Wavenumbers are harmonic unless they're called anharmonic, and are for each element's commonest isotope. Whether a mode shows in infrared absorption or Raman scattering isn't calculated. A light atom's force constants and own wavenumbers are with every other atom held, along its three principal axes, and aren't lines of a spectrum. Its quartiles are those of the wavenumbers among which its kinetic energy along that axis is shared once all atoms move. Inside the host's bands these are rough, since they rest mostly on the perfect crystal's force constants, and are no sharp lines. A small v is a vacancy.", "notes": ["RPBE has no values, as by our test it relaxed to another structure, or put the unpaired electrons elsewhere."], "structure_in_r²SCAN": {"shape": "One O lies 0.99 Å from a 4-fold site of F, with 1 O at 1.22 Å, 2 Ca at 2.41 Å and 8 F at 2.73 to 3.11 Å. One O lies 0.50 Å from a 4-fold site of F, with 1 O at 1.22 Å, 4 Ca at 2.54 to 2.85 Å and 5 F at 2.62 to 2.95 Å. Those two atoms are 1.22 Å apart.", "point_group": "Cs, but within 0.15 Å of C2v", "atoms_Å": {"O#1": "0.000 0.000 0.000", "O#2": "-0.001 0.001 -1.223", "Ca#3": "-1.680 -1.690 -0.354", "Ca#4": "1.689 1.681 -0.358", "Ca#5": "1.458 -1.458 -3.173", "Ca#6": "-1.478 1.478 -3.164"}, "largest_force_left_eV/Å": 0.009}, "electrons_in_r²SCAN": {"net_spin_μB": 2, "moments_in_the_atoms'_spheres_μB": {"O#1": 0.8, "O#2": 0.86}, "least_gap_within_one_spin_at_the_k_point_eV": 1.89, "energies_of_other_net_spins_above_it_unrelaxed_eV": {"0 μB, with every electron paired (opposed spins weren't tried, and may lie lower)": 1.28, "4 μB": 8.39}}, "top_of_the_host's_phonon_bands_in_r²SCAN": "440 cm⁻¹, from the force constants of a perfect cell of 120 sites. Those lack the long-range field of the longest longitudinal optical waves, which may lie higher, or in a gap. Without that field a gap among the optical bands can also close, and a mode in it then isn't listed.", "local_modes": [{"r²SCAN_wavenumber_cm⁻¹": 1519, "degeneracy": 1, "lies": "246% above the host's phonon bands", "motion": "It mainly stretches O#1–O#2.", "shares_of_its_kinetic_energy": {"O#2": 0.51, "O#1": 0.49}, "moves_for_a_longest_of_1": {"O#1": "0.00 0.00 0.99", "O#2": "0.00 0.00 -1.00"}, "changes_of_bonds_with_those_moves": {"O#1–O#2": 1.99, "O#2–Ca#4": 0.35, "O#2–Ca#3": 0.35, "O#2–Ca#5": -0.69, "O#2–Ca#6": -0.68, "O#1–Ca#3": 0.15, "O#1–Ca#4": 0.16}, "direction_of_O#2's_move": "0° from a ⟨100⟩ direction", "isotopes_in_r²SCAN": [{"change": "¹⁸O in place of ¹⁶O at O#2 and O#1", "wavenumber_cm⁻¹": 1432, "shift_cm⁻¹": -87.1}], "by_method_cm⁻¹": {"r²SCAN": 1519, "HSE06": 1684, "PBEsol": 1461}, "methods'_range_as_%_of_their_mean": 14.3}], "light_atoms_in_r²SCAN": [{"atom": "O#2", "neighbours_Å": {"O#1": 1.223, "Ca#4": 2.535, "Ca#3": 2.537, "Ca#5": 2.839, "Ca#6": 2.851}, "principal_axes": [{"axis": "0.00 0.00 1.00", "force_constant_eV/Å²": 68.6, "own_wavenumber_cm⁻¹": 1080, "quartiles_cm⁻¹": [30, 1520, 1520]}, {"axis": "0.71 0.71 0.00", "force_constant_eV/Å²": 4.4, "own_wavenumber_cm⁻¹": 273, "quartiles_cm⁻¹": [240, 290, 310]}, {"axis": "0.71 -0.71 0.00", "force_constant_eV/Å²": 1.48, "own_wavenumber_cm⁻¹": 158, "quartiles_cm⁻¹": [130, 130, 190]}]}, {"atom": "O#1", "neighbours_Å": {"O#2": 1.223, "Ca#3": 2.409, "Ca#4": 2.41}, "principal_axes": [{"axis": "0.00 0.00 1.00", "force_constant_eV/Å²": 67.3, "own_wavenumber_cm⁻¹": 1069, "quartiles_cm⁻¹": [30, 220, 1520]}, {"axis": "0.71 0.70 0.00", "force_constant_eV/Å²": 7.0, "own_wavenumber_cm⁻¹": 345, "quartiles_cm⁻¹": [290, 380, 390]}, {"axis": "-0.70 0.71 0.00", "force_constant_eV/Å²": 0.79, "own_wavenumber_cm⁻¹": 116, "quartiles_cm⁻¹": [80, 80, 130]}]}], "bonds_by_method_Å": {"O#1–O#2": {"r²SCAN": 1.223, "HSE06": 1.2, "PBEsol": 1.234}}, "host_crystal": {"primitive_cell_Å": ["2.7193 -2.7193 0.0000", "-2.7193 0.0000 -2.7193", "2.7193 2.7193 0.0000"], "supercell_matrices": {"72 sites": [[-2, -3, 0], [-2, -3, -3], [2, -1, 1]]}}, "run_times": ["r²SCAN relaxation, force constants and local modes, in VASP, in the small cell (72 atoms): 3,401 s on 16 vCPUs (Intel Xeon).", "HSE06 relaxation and displacements, in VASP, in the small cell (72 atoms): 2,775 s on 32 vCPUs (Intel Xeon).", "PBEsol relaxation and displacements, in VASP, in the small cell (72 atoms): 660 s on 16 vCPUs (AMD EPYC).", "RPBE relaxation and displacements, in VASP, in the small cell (72 atoms): 1,047 s on 16 vCPUs (AMD EPYC).", "r²SCAN single point at another spin, in VASP, in the small cell, 2 runs (72 atoms): 215 to 269 s each on 16 vCPUs (AMD EPYC, Intel Xeon)."]}